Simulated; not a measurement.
{"film": "amorphous Ga–Zn oxide (Ga:Zn = 1:5)", "defect": "an oxygen vacancy", "series": "Oxygen vacancies in amorphous Ga–Zn oxide (Ga:Zn = 1:5), from site to site", "method": "Plane-wave PAW DFT in our DFT code, at the one k-point (¼, ¼, ¼) and at the film's own fixed lattice. r²SCAN found the structures, with the middle of a smooth cutoff at 330 eV in the searches and then at 540 eV. HSE06, DD-PBE0 and HISS are single points at those structures, at 510 eV. DD-PBE0 has 1/ε∞ = 0.288 of exact exchange, by the film's calculated ε∞, and HISS is a double range-separated hybrid. An even number of electrons was relaxed without spin, and then tested for a lower magnetic state in r²SCAN, but in the hybrids only at saddles with a narrow gap. \"HSE06, relaxed\" is no single point, but has each structure converged again in HSE06. At each charge DFT relaxed starting structures about the site, and for a full shell that stayed there a learned potential proposed more. The lowest form at the site was taken, which needn't be the lowest in the cell. Where hops were searched, it then settled, step by step, into any lower minimum that it reaches with its electrons kept, either over less than 0.2 eV or, if that minimum is no hop away, by a way no higher than its lowest hop. Values are for the settled form unless they say otherwise. A vacancy lies at that O site of the perfect film which is left over when all O are matched to those by the least movement, so it can move while trapped electrons stay on some of the same metals. An ionised one often settles at another site, and its main level then includes that move. Annealing, which wasn't done, would let an ionised one find lower sites and the glass close up further about it, and so raise its levels. A hop moves an O or H by over 1.5 Å to another site, or changes what an H is bonded to. It keeps any trapped electrons at every minimum and saddle on its way, and in r²SCAN has a barrier back of at least 0.15 eV. Its barrier is r²SCAN's highest saddle over the start, with no zero-point energy or correction for images. Where it has several, those within 0.1 eV of that one were tested too, and some lower ones, as where its prefactor is large. Its rate adds the waiting time over any of them that lengthens the wait by a quarter or more in some method. An untested one may still be the slowest. A rate is along that one way, and counts no time in any minimum but the start. A hop's end may fall further. A single hop may be undone, so these aren't the activation energies of diffusion. Climbing-image nudged elastic bands (NEBs) ran towards the likeliest neighbouring minima. A saddle was sought at each hump, and any that converged was relaxed down both sides, until saddles, or NEBs with no hump, joined the two ends, or a few rounds had run. The lowest hops found are given, with each sort of end in turn. Rates are from harmonic transition-state theory with quantum modes and no thermal expansion, times Skodje and Truhlar's tunnelling factor for a parabolic barrier. A prefactor is one saddle's rate divided by exp(−barrier/kT), so it includes the zero-point energy, which the barrier leaves out. Every method's rate has r²SCAN's prefactor, in which any other mode within 15 cm⁻¹ of zero counts as 15. The modes are the whole cell's, at the lower cutoff. Structures and charges are r²SCAN's. In, Ga and Zn count as bonded to O within 2.65, 2.35 and 2.5 Å, and to H within 2.45, 2.2 and 2.25. A bond to O is broken or made if it passes that by 0.15 Å on both sides. Coordinates are in Å from the O, the vacant site, the H or the middle of two H.", "film's_making": "The film is modelled by 7 cubic, periodic and stoichiometric cells of 150 atoms, with no surface and no hydrogen of their own. A learned potential cooled each from a melt, at 30 K/ps from 1,900 to 700 K, at no pressure. Most compositions were cooled more slowly, but those like this one then tend to crystallise. 1 more of this film's cells was dropped for beginning to crystallise. r²SCAN relaxed the cells to zero pressure, though a cube keeps a shear stress of about 1 GPa, and aged them: it put a vacancy (neutral, and +2) or a proton at each O, or a hydride beside each metal atom, relaxed, undid that and relaxed again, and kept any form that was over 0.04 eV lower with no O–O or metal–metal bond. A wider search can still find lower ones. A sputtered or ALD film isn't made so, and its structure may differ.", "known_errors": "At 34 sites r²SCAN's search was repeated with twice the effort and another seed. Of their 50 lowest barriers, 37 stayed within 0.05 eV. The rest moved by a median of 24%, and three several-fold, mostly as the defect began in another form. At the full cutoff and with opposite finite differences, 12 hops' r²SCAN prefactors moved by 0.08 of a decade (root mean square; 20%), but the harmonic approximation itself wasn't tested. Converged again in cells eight times as large, in r²SCAN at the lower cutoff, 61 barriers moved by 0.10 eV (root mean square; 12% of their mean), and most where the defect rearranges the film widely. Nine more had saddles whose filled level lay over r²SCAN's conduction edge or within 0.3 eV of it, and at least four of those ionised. Even with their electrons kept at the defect, the nine fell by 25% on average (17% in HSE06 at those structures), and two by over 75%. At the same structures, 31 r²SCAN barriers differed in VASP by 0.05 eV (root mean square; 6%). Against the RPA at the same structures, 36 barriers of defects with H were on average 12% lower in r²SCAN, and 7 to 8% in HSE06 and DD-PBE0, while HISS's scattered by 12%. For 24 of bare vacancies, the root mean square difference was 5% in HSE06 and DD-PBE0, 10% in r²SCAN and 14% in HISS. ", "lab_check": "We found no measured barrier or rate that is known to be this defect's, so these values are unchecked. Models of films' anneals and transistors' drift that were built on like calculations have missed their tests against measurements.", "cell": {"atoms": "Ga12 Zn60 O78", "side_Å": 12.29, "film's_density_g/cm³": 5.27}, "site": "cell 7, site 124 (Zn4), an O that was chosen at random, apart from its cell's others", "charges": [{"charge": "+2", "start": {"vacant_O_site_in_the_perfect_film": {"its_metals_(and_how_many_O_each_has)": "Zn at 1.94 Å (4 O), Zn at 1.95 Å (4 O), Zn at 2.00 Å (4 O), Zn at 2.16 Å (5 O)", "Bader_charge_e": -1.29, "electron's_potential_energy_over_the_mean_at_O_eV": 0.21}}, "search": "11 relaxations at neighbouring places, 32 NEBs and 28 saddles, after pooling with another search in this cell", "hops": [{"hop": "the vacancy moves", "saddles_on_the_way": 3, "at_the_highest": "a rearrangement on the way", "film's_change": {"furthest_move": "O by 2.33 Å", "move_over_0.5_Å": "8 O and 10 Zn", "bonds_broken": "9 Zn–O", "bonds_made": "10 Zn–O"}, "saddle": {"its_unstable_mode_moves_most": "Zn", "moving_O's_metals": "Zn at 1.94 Å (4 O), Zn at 1.95 Å (4 O), Zn at 1.96 Å (4 O), Zn at 2.35 Å (4 O)", "atoms_within_3.5_Å_of_the_moving_O_xyz": "O 0.00 0.00 0.00; Zn -0.37 1.15 -1.53; Zn 0.11 0.88 1.74; Zn -1.48 -1.26 -0.22; Zn 2.28 -0.52 -0.28; O -0.37 -2.49 -1.34; Zn 0.80 -1.30 -2.51; O -0.15 2.87 1.32; O 0.83 2.64 -1.54; O -0.68 -0.01 -3.12; O -2.06 -1.94 1.48; O 2.38 -0.03 -2.25; O -1.67 0.87 2.80; O 2.33 -2.40 -0.62; O 3.28 0.75 0.59; O 1.48 0.67 3.08", "imaginary_wavenumber_cm⁻¹": 29}, "end": {"metals_about_the_emptied_site": "Zn4"}, "end_over_the_start_eV": {"r²SCAN": -0.91, "HSE06": -0.91, "DD-PBE0": -0.89, "HISS": -0.86, "HSE06, relaxed": -0.92}, "barrier_eV": {"r²SCAN": 0.56, "HSE06": 0.58, "DD-PBE0": 0.61, "HISS": 0.63}, "barrier's_range_across_methods": {"eV": 0.07, "percent_of_their_mean": 11}, "zero-point_change_eV": 0.01, "other_saddles_that_slow_it": [{"over_r²SCAN's_highest_eV": {"r²SCAN": -0.03, "HSE06": -0.03, "DD-PBE0": -0.03, "HISS": -0.04}, "imaginary_wavenumber_cm⁻¹": 36, "zero-point_change_eV": 0.01, "prefactor_THz": {"100 °C": 10.0, "250 °C": 11.0, "400 °C": 12.0}}, {"over_r²SCAN's_highest_eV": {"r²SCAN": -0.03, "HSE06": 0.02, "DD-PBE0": 0.04, "HISS": 0.11}, "imaginary_wavenumber_cm⁻¹": 77, "zero-point_change_eV": -0.03, "prefactor_THz": {"100 °C": 58.0, "250 °C": 55.0, "400 °C": 54.0}}], "rates": {"100 °C": {"prefactor_THz": 14.0, "log10_of_the_rate_per_second": {"r²SCAN": 5.3, "HSE06": 5.0, "DD-PBE0": 4.5, "HISS": 3.7}, "range_in_decades": 1.6}, "250 °C": {"prefactor_THz": 17.0, "log10_of_the_rate_per_second": {"r²SCAN": 7.5, "HSE06": 7.3, "DD-PBE0": 7.0, "HISS": 6.5}, "range_in_decades": 1.0}, "400 °C": {"prefactor_THz": 18.0, "log10_of_the_rate_per_second": {"r²SCAN": 8.7, "HSE06": 8.5, "DD-PBE0": 8.3, "HISS": 8.0}, "range_in_decades": 0.8}}, "notes": ["At the saddle, a run in relaxed HSE06 failed.", "Its rates count the other saddles given too, while the barrier and the prefactor beside them are those of r²SCAN's highest alone. A height over it is from single points at both saddles, as the search left them, with spin tested only at a narrow gap."]}, {"hop": "the vacancy moves", "saddles_on_the_way": 2, "at_the_highest": "a rearrangement on the way", "film's_change": {"furthest_move": "O by 2.04 Å", "move_over_0.5_Å": "9 O and 11 Zn", "bonds_broken": "8 Zn–O", "bonds_made": "6 Zn–O"}, "saddle": {"its_unstable_mode_moves_most": "O", "moving_O's_metals": "Zn at 1.91 Å (4 O), Zn at 1.92 Å (4 O), Zn at 1.98 Å (4 O)", "atoms_within_3.5_Å_of_the_moving_O_xyz": "O 0.00 0.00 0.00; Zn 0.59 1.41 1.15; Zn -1.77 -0.75 -0.04; Zn 1.67 -1.05 0.08; Zn 0.00 -1.07 2.50; Zn 0.88 -0.23 -2.64; O 0.68 -2.40 1.28; O -0.87 2.67 0.52; O 1.66 -1.74 -1.74; O 1.30 0.28 2.69; Zn -2.34 1.98 -0.34; O -2.82 0.43 -1.25; O 3.29 0.18 0.32; O -2.12 -2.56 -0.58", "imaginary_wavenumber_cm⁻¹": 95}, "end": {"metals_about_the_emptied_site": "Zn5"}, "end_over_the_start_eV": {"r²SCAN": 0.44, "HSE06": 0.42, "DD-PBE0": 0.42, "HISS": 0.38, "HSE06, relaxed": 0.42}, "barrier_eV": {"r²SCAN": 0.61, "HSE06": 0.61, "DD-PBE0": 0.62, "HISS": 0.58, "HSE06, relaxed": 0.61}, "barrier's_range_across_methods": {"eV": 0.04, "percent_of_their_mean": 6}, "zero-point_change_eV": 0.05, "rates": {"100 °C": {"prefactor_THz": 0.85, "log10_of_the_rate_per_second": {"r²SCAN": 3.7, "HSE06": 3.7, "DD-PBE0": 3.6, "HISS": 4.1, "HSE06, relaxed": 3.7}, "range_in_decades": 0.5}, "250 °C": {"prefactor_THz": 1.1, "log10_of_the_rate_per_second": {"r²SCAN": 6.2, "HSE06": 6.2, "DD-PBE0": 6.1, "HISS": 6.5, "HSE06, relaxed": 6.2}, "range_in_decades": 0.4}, "400 °C": {"prefactor_THz": 1.3, "log10_of_the_rate_per_second": {"r²SCAN": 7.5, "HSE06": 7.5, "DD-PBE0": 7.5, "HISS": 7.8, "HSE06, relaxed": 7.5}, "range_in_decades": 0.3}}}, {"hop": "the vacancy moves", "saddles_on_the_way": 2, "film's_change": {"furthest_move": "O by 2.04 Å", "move_over_0.5_Å": "12 O and 16 Zn", "bonds_broken": "15 Zn–O", "bonds_made": "10 Zn–O"}, "saddle": {"its_unstable_mode_moves_most": "O", "moving_O's_metals": "Zn at 1.84 Å (3 O), Zn at 1.94 Å (3 O), Zn at 2.06 Å (4 O)", "atoms_within_3.5_Å_of_the_moving_O_xyz": "O 0.00 0.00 0.00; Zn -1.11 1.46 0.17; Zn -0.02 -0.89 1.72; Zn 1.32 -0.27 -1.56; Zn 2.08 1.54 0.89; O 2.60 0.94 -0.82; O -1.69 -1.63 2.13; O 1.05 -2.08 -2.22; O -2.82 1.25 1.23; O 1.50 -1.06 2.78; Zn -2.76 -0.90 -1.77; O 0.99 2.75 1.89", "imaginary_wavenumber_cm⁻¹": 79}, "end": {"metals_about_the_emptied_site": "Zn4"}, "end_over_the_start_eV": {"r²SCAN": 0.86, "HSE06": 0.89, "DD-PBE0": 0.91, "HISS": 0.83, "HSE06, relaxed": 0.88}, "barrier_eV": {"r²SCAN": 1.29, "HSE06": 1.32, "DD-PBE0": 1.35, "HISS": 1.32, "HSE06, relaxed": 1.32}, "barrier's_range_across_methods": {"eV": 0.07, "percent_of_their_mean": 5}, "zero-point_change_eV": 0.04, "rates": {"100 °C": {"prefactor_THz": 51.0, "log10_of_the_rate_per_second": {"r²SCAN": -3.7, "HSE06": -4.2, "DD-PBE0": -4.6, "HISS": -4.1, "HSE06, relaxed": -4.1}, "range_in_decades": 0.9}, "250 °C": {"prefactor_THz": 71.0, "log10_of_the_rate_per_second": {"r²SCAN": 1.4, "HSE06": 1.1, "DD-PBE0": 0.8, "HISS": 1.2, "HSE06, relaxed": 1.1}, "range_in_decades": 0.6}, "400 °C": {"prefactor_THz": 83.0, "log10_of_the_rate_per_second": {"r²SCAN": 4.3, "HSE06": 4.0, "DD-PBE0": 3.8, "HISS": 4.1, "HSE06, relaxed": 4.0}, "range_in_decades": 0.5}}}, {"hop": "the vacancy moves", "saddles_on_the_way": 4, "at_the_highest": "a rearrangement on the way", "film's_change": {"furthest_move": "O by 3.01 Å", "move_over_0.5_Å": "10 O and 15 Zn", "bonds_broken": "1 Ga–O and 9 Zn–O", "bonds_made": "13 Zn–O"}, "saddle": {"its_unstable_mode_moves_most": "O", "moving_O's_metals": "Zn at 1.90 Å (3 O), Zn at 1.98 Å (4 O), Ga at 2.34 Å (4 O), Zn at 2.37 Å (4 O)", "atoms_within_3.5_Å_of_the_moving_O_xyz": "O 0.00 0.00 0.00; Zn 1.56 0.75 -0.79; Zn -1.85 0.08 -0.68; Ga -0.14 -2.20 -0.78; Zn -0.58 1.98 1.17; O -1.09 -1.31 -2.08; O -2.86 -0.78 0.79; O -0.69 -2.87 0.82; O 0.89 1.75 2.41; Ga -1.84 -1.86 1.90; O 1.59 0.84 -2.74; Zn 0.00 -0.12 -3.40; O 3.10 1.52 -0.06", "imaginary_wavenumber_cm⁻¹": 192}, "end": {"metals_about_the_emptied_site": "GaZn3"}, "end_over_the_start_eV": {"r²SCAN": 0.9, "HSE06": 1.02, "DD-PBE0": 1.02, "HISS": 1.0, "HSE06, relaxed": 1.01}, "barrier_eV": {"r²SCAN": 1.35, "HSE06": 1.52, "DD-PBE0": 1.57, "HISS": 1.72, "HSE06, relaxed": 1.51}, "barrier's_range_across_methods": {"eV": 0.37, "percent_of_their_mean": 24}, "zero-point_change_eV": -0.03, "rates": {"100 °C": {"prefactor_THz": 49.0, "log10_of_the_rate_per_second": {"r²SCAN": -4.5, "HSE06": -6.8, "DD-PBE0": -7.6, "HISS": -9.5, "HSE06, relaxed": -6.7}, "range_in_decades": 5.0}, "250 °C": {"prefactor_THz": 44.0, "log10_of_the_rate_per_second": {"r²SCAN": 0.6, "HSE06": -0.9, "DD-PBE0": -1.5, "HISS": -2.9, "HSE06, relaxed": -0.9}, "range_in_decades": 3.6}, "400 °C": {"prefactor_THz": 42.0, "log10_of_the_rate_per_second": {"r²SCAN": 3.5, "HSE06": 2.3, "DD-PBE0": 1.8, "HISS": 0.8, "HSE06, relaxed": 2.3}, "range_in_decades": 2.8}}}]}, {"charge": "0", "start": {"vacant_O_site_in_the_perfect_film": {"its_metals_(and_how_many_O_each_has)": "Zn at 1.94 Å (4 O), Zn at 1.95 Å (4 O), Zn at 2.00 Å (4 O), Zn at 2.16 Å (5 O)", "Bader_charge_e": -1.29, "electron's_potential_energy_over_the_mean_at_O_eV": 0.21}, "trapped_electrons": {"of_the_highest_filled_level": "Zn with 3 O has 21% (and gains 0.50 e), Zn with 3 O has 21% (and gains 0.55 e)", "closest_of_those_metals": "Zn–Zn at 2.44 Å, against 3.12 in the perfect film"}}, "search": "12 relaxations at neighbouring places, 16 NEBs and 17 saddles", "ionising": "It can give electrons to the conduction band. In r²SCAN the lowest such way found has its top 0.68 eV over the start. That is only an upper bound, and has no rate, since the band lies well over its true edge at this k-point. That way is lower than any hop that was found at this charge, so in r²SCAN it would probably ionise first.", "hops": [{"hop": "the vacancy moves", "saddles_on_the_way": 2, "film's_change": {"furthest_move": "O by 2.99 Å", "move_over_0.5_Å": "7 O and 4 Zn", "bonds_broken": "9 Zn–O", "bonds_made": "7 Zn–O"}, "saddle": {"its_unstable_mode_moves_most": "O", "moving_O's_metals": "Zn at 1.96 Å (3 O), Zn at 1.97 Å (4 O), Zn at 2.00 Å (5 O), Zn at 2.34 Å (4 O)", "atoms_within_3.5_Å_of_the_moving_O_xyz": "O 0.00 0.00 0.00; Zn 1.75 -0.84 0.28; Zn -0.53 -1.41 -1.27; Zn -1.65 1.01 -0.48; Zn 1.21 1.73 -0.99; O -0.44 2.66 -0.55; O -1.84 -0.13 -2.20; O 1.26 -2.72 0.61; O -1.52 -2.73 0.00; Zn -2.66 -1.52 1.00; Zn -0.87 0.87 3.11; O -3.36 -0.05 0.11; O 2.99 -0.04 1.62", "imaginary_wavenumber_cm⁻¹": 100}, "end": {"trapped_electrons": {"of_the_highest_filled_level": "Zn with 2 O has 20% (and gains 0.63 e), Zn with 3 O has 12% (and gains 0.32 e), Zn with 3 O has 9% (and gains 0.22 e)", "closest_of_those_metals": "Zn–Zn at 2.63 Å, against 3.06 in the perfect film"}, "metals_about_the_emptied_site": "Zn4"}, "end_over_the_start_eV": {"r²SCAN": 0.13, "HSE06": 0.03, "DD-PBE0": 0.02, "HISS": 0.06, "HSE06, relaxed": 0.04}, "barrier_eV": {"r²SCAN": 1.71, "HSE06": 1.77, "DD-PBE0": 1.81, "HISS": 2.02, "HSE06, relaxed": 1.78}, "barrier's_range_across_methods": {"eV": 0.31, "percent_of_their_mean": 17}, "zero-point_change_eV": -0.03, "rates": {"100 °C": {"prefactor_THz": 23.0, "log10_of_the_rate_per_second": {"r²SCAN": -9.7, "HSE06": -10.6, "DD-PBE0": -11.1, "HISS": -13.9, "HSE06, relaxed": -10.7}, "range_in_decades": 4.2}, "250 °C": {"prefactor_THz": 20.0, "log10_of_the_rate_per_second": {"r²SCAN": -3.1, "HSE06": -3.8, "DD-PBE0": -4.2, "HISS": -6.1, "HSE06, relaxed": -3.8}, "range_in_decades": 3.0}, "400 °C": {"prefactor_THz": 19.0, "log10_of_the_rate_per_second": {"r²SCAN": 0.5, "HSE06": 0.0, "DD-PBE0": -0.3, "HISS": -1.8, "HSE06, relaxed": 0.0}, "range_in_decades": 2.3}}}]}], "note_on_the_runs": "A run of rough relaxations has up to four, with the time of all and the steps of the longest.", "run_times": ["rough r²SCAN relaxations of a search, in our DFT code, 6 runs (149 atoms): 280 to 361 s each on 4 vCPUs (AMD EPYC).", "rough r²SCAN bands, with their saddles and descents, in our DFT code, 48 runs (149 atoms): 101 to 2,411 s each on 4 vCPUs (AMD EPYC, Intel Xeon).", "a rough r²SCAN saddle and its descents, in our DFT code (149 atoms): 514 s on 4 vCPUs (AMD EPYC 9755).", "r²SCAN saddle search and single point, in our DFT code, 6 runs (149 atoms): 130 to 585 s each on 8 vCPUs (AMD EPYC, Intel Xeon).", "single points in HSE06, DD-PBE0, HISS, with the search for lower states, in our DFT code, 10 runs (149 atoms): 34 to 82 s each on one H100.", "r²SCAN relaxation and single point, in our DFT code, 5 runs (149 atoms): 170 to 359 s each on 8 vCPUs (AMD EPYC, Intel Xeon).", "HSE06 relaxation and single point, in our DFT code, 5 runs (149 atoms): 19 to 25 s each on one H100.", "the whole cell's rough r²SCAN force constants, by finite differences, in our DFT code, 9 runs (149 atoms): 131 to 187 s each on one H100.", "HSE06 saddle search and single point, in our DFT code, 4 runs (149 atoms): 22 to 32 s each on one H100.", "single points in r²SCAN, HSE06, DD-PBE0, HISS, with the search for lower states, in our DFT code, 4 runs (149 atoms): 37 to 68 s each on one H100."]}